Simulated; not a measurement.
{"property": "structure and energy of a dislocation's core", "host": "BN", "host_structure": "zinc-blende", "dislocation": "perfect 60° dislocation", "burgers_vector": "1/2⟨110⟩, 2.55 Å long", "line": "⟨110⟩", "glide_plane": "{111}", "form": "another bonding, which relaxed from the start 'glide set, with a 5/7 ring and its core atoms paired along the line' (rings as seen along the line)", "series": "The perfect 60° dislocation by host and by form, and the dislocations of c-BN.", "cell": "A periodic cell of 288 atoms, 5.1 Å long along the line, has two straight dislocations of opposite sign. Each lies 11 Å from the nearest other, and the cell was strained to cancel its mean stress, except along the line. They were begun undissociated, and the cell is too small for widely split partials. The two cores are chemically unlike, and can carry opposite charges, which shifts each one's electrostatic potential.", "method": "Plane-wave PAW DFT, at 0 K, with no vibrations or spin–orbit coupling. Every run has a cutoff of 330 eV (the middle of its fade, and below the program's default for many elements) and Gaussian smearing of 0.01 eV. r²SCAN relaxed the structures, at its own lattice. The values in HSE06 and a dielectric-dependent r²SCAN hybrid (22.4% exact exchange, which is 1/ε∞ in r²SCAN) are single points on those. Each supercell's energy follows the DFT code's search for lower electronic states, magnetic ones included. Forces are under 0.005 eV/Å on a 1×1×2 k-mesh that is shifted by a quarter step. The final energies and bands are on Γ-centred meshes, of 1×1×6 in r²SCAN, and 1×1×4 in HSE06 and the dielectric-dependent r²SCAN hybrid.", "search": "Classical potentials, fitted to other crystals of this sort or to this one, relaxed 9527 starts from elasticity, some after heating. DFT relaxed 4 of their low or well-known forms. The learned potential PET-MAD then relaxed 320 random leaps from the lowest, and DFT relaxed 2 of its other forms. Only neutral, stoichiometric cells of this period were tried.", "definition": "Energies are for each Å of one dislocation, as the mean of the two. The excess is over the same atoms in the perfect crystal, and depends on this cell. The core's energy is that less the array's anisotropic elastic energy, such that a lone dipole of width d along x has 2 E_core + 2 K ln(d/b). So it depends on the choice of b as the core's radius. The excess volume is the cell's over the crystal's for the same atoms, at the crystal's length along the line. Forms are compared by the core's energy, with r²SCAN's elastic energies in every method.", "known_errors": "This kind of calculation missed its check against measurements. Only 4 of 11 HSE06 level depths were within a factor of 1.5 (median error 61%), and those of partials in CdTe, ZnSe and GaN, which charge each other in these cells, were 680–850% too deep. r²SCAN matched 9 of 11 imaged forms, no better than guessing, missing AlN's edge and GaN's mixed core. Two spacings in CdTe were 1% and 11% too wide. Energies and bond lengths are unchecked. For the lowest forms of 12 partials and Lomer dislocations, a cell with 1.8 times the atoms changed the core's energy by 0.005 eV/Å (2%) on average, and the array's HSE06 gap by 0.05 eV (5%). Split and metallic cores can change several times as much. In 19 random cases, twice as many leaps from another seed found a lower form twice, by up to 0.015 eV/Å (4%), and once missed the first search's, by 0.07 eV/Å (12%). In 58 tests of r²SCAN, PBEsol and RPBE on small cells, these settings gave forces within 0.5% of those at 600 eV with the default cores.", "excess_energy_eV_per_ang": {"r²SCAN": 3.8, "HSE06": 3.852, "dielectric-dependent r²SCAN hybrid": 3.938}, "in_r²SCAN": {"core_energy_eV_per_ang": 1.768, "elastic_energy_eV_per_ang": 2.033, "prefactor_K_eV_per_ang": 1.425, "excess_volume_ang3_per_ang": 2.3, "crystal": {"lattice_ang": {"a": 3.61}, "stiffness_GPa": {"C11": 824, "C12": 175, "C44": 468}}}, "forms": {"energy_over_r²SCAN's_lowest_form_eV_per_ang": {"B core: another bonding, which relaxed from the start 'glide set, with a 5/7 ring and a single period'; N core: glide set, with a 5/7 ring and a single period (rings as seen along the line)": {"r²SCAN": 0.0, "HSE06": 0.0, "dielectric-dependent r²SCAN hybrid": 0.0}, "another bonding, which relaxed from the start 'glide set, with a 5/7 ring and its core atoms paired along the line' (rings as seen along the line)": {"r²SCAN": 0.175, "HSE06": 0.185, "dielectric-dependent r²SCAN hybrid": 0.192}, "N core: another bonding, which relaxed from the start 'shuffle set, reconstructed', split or spread over 5 Å; B core: another bonding, which relaxed from the start 'shuffle set, reconstructed'": {"r²SCAN": 0.529, "HSE06": 0.592, "dielectric-dependent r²SCAN hybrid": 0.621}}}, "Kohn_Sham_levels": {"about": "In eV above the perfect crystal's valence edge, as the potential at the atoms farthest from the cores places it, and at the mesh's k-points. Each lowest_empty_level includes any fall that r²SCAN finds on a mesh with 3×3 points across the line, which catches valleys away from Γ. They include the shifts from the array's strain. Where has_gap is false, bands overlap or are partly filled. bands has up to four filled and four empty ones that reach into the gap (in a magnetic cell each is one spin's), each as its lowest and highest level, its filling, and at its end nearest mid-gap its shares within 2.3 bonds of the B core and the N core (where an even spread gives 0.11).", "r²SCAN": {"crystal's_gap": 5.0, "highest_filled_level": 2.31, "lowest_empty_level": 2.67, "has_gap": true}, "HSE06": {"crystal's_gap": 5.79, "highest_filled_level": 2.29, "lowest_empty_level": 3.48, "has_gap": true, "bands": [[-0.38, 0.09, 1.0, 0.11, 0.35], [-0.34, 0.12, 1.0, 0.1, 0.15], [0.25, 0.37, 1.0, 0.0, 0.86], [2.08, 2.29, 1.0, 0.0, 0.92], [3.48, 5.43, 0.0, 0.89, 0.0], [5.44, 6.09, 0.0, 0.9, 0.0], [5.47, 7.01, 0.0, 0.14, 0.09]]}, "dielectric-dependent r²SCAN hybrid": {"crystal's_gap": 6.68, "highest_filled_level": 2.27, "lowest_empty_level": 4.35, "has_gap": true}}, "structure_in_r²SCAN": {"about": "z is along the line, and y normal to {111}. The atoms nearest to a core are given as element, x, y and z in Å from its middle, and Löwdin charge in e (less the cell's mean). Atoms count as bonded within 1.2 times the crystal's bond, and like ones that share no unlike neighbour within 1.22 times their covalent radii's sum and 1.4 bonds (1.5 if both lack a neighbour). A core is named after the element of most of its oddly bonded atoms.", "cell_ang": [[12.18, -12.6, -0.53], [14.5, 12.6, 0.54], [0.0, 0.0, 5.11]], "B core": {"period_ang": 2.55, "in_5.11_ang_of_line": {"rings_of_3_4_5_or_7_atoms": {"5": 2, "7": 2}, "atoms_without_their_four_usual_neighbours": {"B bonded to 1 B and 2 N": 2, "B bonded to 1 B and 3 N": 2, "B bonded to 3 N": 2, "N bonded to 3 B": 2}}, "shortest_and_longest_bonds_ang": {"B–N": [1.43, 1.72], "B–B": [1.7, 1.7]}, "least_and_greatest_bond_angle_deg": [97, 139], "least_and_greatest_Voronoi_volume_percent_over_the_crystal's": [-8.6, 26.3], "electron's_potential_energy_around_it_over_the_far_atoms'_eV": -0.18, "atoms": ["N -0.37 -1.32 2.85 -0.42", "N -0.37 -1.32 0.29 -0.42", "B -1.21 -0.87 1.49 0.38", "B -1.21 -0.87 4.04 0.38", "B -0.38 1.50 1.38 0.29", "B -0.38 1.50 3.93 0.29", "B 1.51 -0.82 3.07 0.41", "B 1.51 -0.82 0.52 0.41", "N -1.59 0.73 1.32 -0.37", "N -1.59 0.73 3.87 -0.37", "B 1.21 1.36 4.49 0.15", "B 1.21 1.36 1.94 0.15", "N 1.81 0.71 3.18 -0.35", "N 1.81 0.71 0.63 -0.35", "N 2.13 -1.43 4.35 -0.38", "N 2.13 -1.43 1.80 -0.38", "B -2.42 1.22 5.10 0.39", "B -2.42 1.22 2.55 0.39", "N -0.53 2.91 3.54 -0.36", "N -0.53 2.91 0.98 -0.36"]}, "N core": {"period_ang": 5.11, "in_5.11_ang_of_line": {"rings_of_3_4_5_or_7_atoms": {"5": 3, "7": 4}, "atoms_without_their_four_usual_neighbours": {"N bonded to 2 B and 1 N": 1, "N bonded to 2 B and 2 N": 1, "N bonded to 3 B": 1, "N bonded to 3 B and 1 N": 1}}, "shortest_and_longest_bonds_ang": {"B–N": [1.41, 1.83], "N–N": [1.45, 1.5]}, "least_and_greatest_bond_angle_deg": [90, 141], "least_and_greatest_Voronoi_volume_percent_over_the_crystal's": [-10.7, 22.2], "electron's_potential_energy_around_it_over_the_far_atoms'_eV": 0.12, "atoms": ["N 0.41 -0.93 2.00 -0.01", "N 0.64 -0.98 0.58 -0.30", "N -1.09 -0.81 1.92 -0.16", "N -1.19 -0.82 4.37 -0.51", "B -1.55 -0.18 0.56 0.41", "B -1.66 -0.17 3.21 0.37", "B 1.67 -0.12 2.50 0.39", "B 1.74 -0.20 0.09 0.38", "N -1.23 1.40 0.75 -0.39", "N -1.26 1.41 3.30 -0.40", "N 1.32 1.41 4.90 -0.40", "N 1.33 1.42 2.35 -0.38", "B 0.48 1.90 3.52 0.41", "B 0.47 1.92 0.94 0.41", "B 0.67 -2.40 0.29 0.37", "B 0.65 -2.41 2.73 0.38", "N 2.43 -0.65 3.87 -0.38", "B -1.37 -2.27 4.30 0.37", "N 2.61 -0.62 1.37 -0.37", "B -1.40 -2.35 1.74 0.38", "B -1.95 1.97 2.02 0.38", "B -1.95 1.98 4.57 0.38"]}}, "run_times": ["r²SCAN relaxations of a clean dipole's atoms and cell, in the DFT code, 3 runs (288 atoms): 223 to 1,542 s each on 8 vCPUs (AMD EPYC).", "r²SCAN band edges of a clean dipole, in the DFT code, 2 runs (288 atoms): 17 to 27 s each on 16 vCPUs (AMD EPYC).", "r²SCAN band edges of a clean dipole, in the DFT code (288 atoms): 10 s on one H200.", "r²SCAN single point of a clean dipole, with a search for lower electronic states, in the DFT code (288 atoms): 258 s on 8 vCPUs (AMD EPYC).", "HSE06 single point of a clean dipole, with a search for lower electronic states, in the DFT code (288 atoms): 16 s on one H200.", "dielectric-dependent r²SCAN hybrid single point of a clean dipole, with a search for lower electronic states, in the DFT code (288 atoms): 21 s on one H200.", "a search for other forms of the cores, with the learned potential PET-MAD, 2 runs (288 atoms): 935 to 1,218 s each on 16 vCPUs (AMD EPYC).", "r²SCAN single point of the perfect supercell, with a search for lower electronic states, in the DFT code (288 atoms): 103 s on 8 vCPUs (AMD EPYC).", "HSE06 single point of the perfect supercell, with a search for lower electronic states, in the DFT code (288 atoms): 18 s on one H200.", "dielectric-dependent r²SCAN hybrid single point of the perfect supercell, with a search for lower electronic states, in the DFT code (288 atoms): 24 s on one H200."]}